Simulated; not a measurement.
{"series": "Diffusion of As along interfaces of Mo (bcc)", "what_changes": "the liner or cap", "about": "These values are gathered from the members' own records, and the series may have further members that aren't given here. A pair of members is compared in the methods that have both. The methods disagree on it if two put it in opposite orders, each by more than any stated margin, and it's otherwise too close to tell if one is within that margin. Signs are counted likewise. A percentage is null where the mean size is within the margin. Agreement between methods doesn't show that they're right.", "quantities": [{"quantity": "activation energy in the easiest direction, in eV", "methods_and_checks": ["r²SCAN forms and saddles in the DFT code, from a learned potential's search, with the other methods as single points on those structures, scaled to their own lattices. They're at 0 K, with one defect in a small periodic cell. Each activation energy counts from the lowest state in its own cell, so an interface that binds the mover can have a higher one than the crystal and still carry more. H, B, C, N and O were made to travel only as interstitials. Guests weren't tried inside the liner or cap. This sort missed its lab check, of activation energies along wires' interfaces. Differences between liners or caps were off by 0.39 eV, or 128% of their measured size. Real liners and caps are often amorphous, and ours are crystals."], "members": [{"member": "coincidence interface of Mo(001) with TiN(001)", "r²SCAN": 2.89, "PBEsol": 2.99, "RPBE": 2.5}, {"member": "coincidence interface of Mo(110) with Ti-terminated TiN(111)", "r²SCAN": 3.77, "PBEsol": 3.71, "RPBE": 3.4}], "agreement": {"margin": 0.05, "all methods": {"on_each_member's_sign": {"agree": 2, "disagree": 0}, "on_each_pair's_order": {"agree": 1, "disagree": 0}}, "PBEsol against r²SCAN": {"on_each_member's_sign": {"agree": 2, "disagree": 0}, "on_each_pair's_order": {"agree": 1, "disagree": 0}, "mean_difference": 0.02, "mean_absolute_difference_as_percent_of_the_mean_size": 2.4, "mean_absolute_difference_in_changes_between_members_as_percent_of_their_mean_size": 18.2}, "RPBE against r²SCAN": {"on_each_member's_sign": {"agree": 2, "disagree": 0}, "on_each_pair's_order": {"agree": 1, "disagree": 0}, "mean_difference": -0.38, "mean_absolute_difference_as_percent_of_the_mean_size": 11.4, "mean_absolute_difference_in_changes_between_members_as_percent_of_their_mean_size": 2.3}}}, {"quantity": "segregation energy of the lowest state, in eV (negative where it's bound)", "methods_and_checks": ["r²SCAN forms and saddles in the DFT code, from a learned potential's search, with the other methods as single points on those structures, scaled to their own lattices. They're at 0 K, with one defect in a small periodic cell. Each activation energy counts from the lowest state in its own cell, so an interface that binds the mover can have a higher one than the crystal and still carry more. H, B, C, N and O were made to travel only as interstitials. Guests weren't tried inside the liner or cap. This sort missed its lab check, of activation energies along wires' interfaces. Differences between liners or caps were off by 0.39 eV, or 128% of their measured size. Real liners and caps are often amorphous, and ours are crystals."], "members": [{"member": "coincidence interface of Mo(001) with TiN(001)", "r²SCAN": -2.22, "PBEsol": -2.05, "RPBE": -1.97}, {"member": "coincidence interface of Mo(110) with Ti-terminated TiN(111)", "r²SCAN": -0.92, "PBEsol": -0.84, "RPBE": -0.83}], "agreement": {"margin": 0.05, "all methods": {"on_each_member's_sign": {"agree": 2, "disagree": 0}, "on_each_pair's_order": {"agree": 1, "disagree": 0}}, "PBEsol against r²SCAN": {"on_each_member's_sign": {"agree": 2, "disagree": 0}, "on_each_pair's_order": {"agree": 1, "disagree": 0}, "mean_difference": 0.125, "mean_absolute_difference_as_percent_of_the_mean_size": 8.0, "mean_absolute_difference_in_changes_between_members_as_percent_of_their_mean_size": 6.9}, "RPBE against r²SCAN": {"on_each_member's_sign": {"agree": 2, "disagree": 0}, "on_each_pair's_order": {"agree": 1, "disagree": 0}, "mean_difference": 0.17, "mean_absolute_difference_as_percent_of_the_mean_size": 10.8, "mean_absolute_difference_in_changes_between_members_as_percent_of_their_mean_size": 12.3}}}, {"quantity": "activation energy in the easiest direction less the perfect crystal's, in eV", "methods_and_checks": ["r²SCAN forms and saddles in the DFT code, from a learned potential's search, with the other methods as single points on those structures, scaled to their own lattices. They're at 0 K, with one defect in a small periodic cell. Each activation energy counts from the lowest state in its own cell, so an interface that binds the mover can have a higher one than the crystal and still carry more. H, B, C, N and O were made to travel only as interstitials. Guests weren't tried inside the liner or cap. This sort missed its lab check, of activation energies along wires' interfaces. Differences between liners or caps were off by 0.39 eV, or 128% of their measured size. Real liners and caps are often amorphous, and ours are crystals."], "members": [{"member": "coincidence interface of Mo(001) with TiN(001)", "r²SCAN": -1.19, "PBEsol": -0.94, "RPBE": -1.16}, {"member": "coincidence interface of Mo(110) with Ti-terminated TiN(111)", "r²SCAN": -0.31, "PBEsol": -0.23, "RPBE": -0.25}], "agreement": {"margin": 0.05, "all methods": {"on_each_member's_sign": {"agree": 2, "disagree": 0}, "on_each_pair's_order": {"agree": 1, "disagree": 0}}, "PBEsol against r²SCAN": {"on_each_member's_sign": {"agree": 2, "disagree": 0}, "on_each_pair's_order": {"agree": 1, "disagree": 0}, "mean_difference": 0.165, "mean_absolute_difference_as_percent_of_the_mean_size": 22.0, "mean_absolute_difference_in_changes_between_members_as_percent_of_their_mean_size": 19.3}, "RPBE against r²SCAN": {"on_each_member's_sign": {"agree": 2, "disagree": 0}, "on_each_pair's_order": {"agree": 1, "disagree": 0}, "mean_difference": 0.045, "mean_absolute_difference_as_percent_of_the_mean_size": 6.0, "mean_absolute_difference_in_changes_between_members_as_percent_of_their_mean_size": 3.4}}}, {"quantity": "activation energy of that mover's dilute flux in the easiest direction less the perfect crystal's, in eV (with the segregation energy counted)", "methods_and_checks": ["r²SCAN forms and saddles in the DFT code, from a learned potential's search, with the other methods as single points on those structures, scaled to their own lattices. They're at 0 K, with one defect in a small periodic cell. Each activation energy counts from the lowest state in its own cell, so an interface that binds the mover can have a higher one than the crystal and still carry more. H, B, C, N and O were made to travel only as interstitials. Guests weren't tried inside the liner or cap. This sort missed its lab check, of activation energies along wires' interfaces. Differences between liners or caps were off by 0.39 eV, or 128% of their measured size. Real liners and caps are often amorphous, and ours are crystals."], "members": [{"member": "coincidence interface of Mo(001) with TiN(001)", "r²SCAN": -3.41, "PBEsol": -3.0, "RPBE": -3.13}, {"member": "coincidence interface of Mo(110) with Ti-terminated TiN(111)", "r²SCAN": -1.23, "PBEsol": -1.06, "RPBE": -1.09}], "agreement": {"margin": 0.05, "all methods": {"on_each_member's_sign": {"agree": 2, "disagree": 0}, "on_each_pair's_order": {"agree": 1, "disagree": 0}}, "PBEsol against r²SCAN": {"on_each_member's_sign": {"agree": 2, "disagree": 0}, "on_each_pair's_order": {"agree": 1, "disagree": 0}, "mean_difference": 0.29, "mean_absolute_difference_as_percent_of_the_mean_size": 12.5, "mean_absolute_difference_in_changes_between_members_as_percent_of_their_mean_size": 11.0}, "RPBE against r²SCAN": {"on_each_member's_sign": {"agree": 2, "disagree": 0}, "on_each_pair's_order": {"agree": 1, "disagree": 0}, "mean_difference": 0.21, "mean_absolute_difference_as_percent_of_the_mean_size": 9.1, "mean_absolute_difference_in_changes_between_members_as_percent_of_their_mean_size": 6.4}}}]}